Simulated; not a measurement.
{"reaction": "Rh(CH2CHCH2)3 + CH3SH → Rh(CH2CHCH2)2(CH3S) + CH3CHCH2", "what": "Protolysis in the gas: the CH3S of CH3SH takes the place of CH2CHCH2 on Rh, and that leaves with its H.", "abbreviations": {"CH2CHCH2": "allyl"}, "about": "One reaction of two uncharged molecules in the gas. The first is a precursor for atomic layer or chemical vapour deposition, a fragment of one or the product of its earlier exchanges, and the other a co-reactant, etchant, by-product or radical that it may meet. Such reactions run where doses overlap, and are only analogues of those on a surface. The reaction was listed by rule, so the same pair may react faster in another way, and its molecules may never have been made. Each is taken as a monomer, though some, such as BH3 and many of Al's, dimerise. Formulas show which atoms are joined, and no multiple bonds.", "method": {"program": "PySCF 2.15.1, in Gaussian basis sets with density fitting. Elements beyond Kr have scalar-relativistic core potentials, and lighter ones no relativity.", "search": "The learned potential OrbMol-v2 searched each molecule's shapes, conformers and spins. It sought the path from random guesses with the bonds half made, and by drawing the free molecules together, and followed each saddle down on both sides. Isomers of one complex are taken to interconvert freely.", "structures": "The lowest few forms of each molecule and the lowest path's saddles were relaxed in ωB97X-D3(BJ), in def2-TZVP with def2-SVP on C and H. So were that path's intermediates, and the reactants' complex and the deepest one where the potential binds them by over 34 kJ/mol, in one whole spin. That functional also gave the harmonic vibrations (by finite differences), the dipoles, the Mayer bond orders and the Hirshfeld charges, whose free atoms are spherical, spin-restricted Hartree–Fock ones.", "energies": "Single points on those structures in def2-TZVPD, with no counterpoise correction. ωB97M-V is the main method, and each molecule has the spin that is lowest in it. Open shells are unrestricted, and so is a singlet saddle, pair's complex or molecule with a partly filled d shell, where ωB97X-D3(BJ) finds that lower. Those states were tested for stability only in that functional, from which the others start. The d⁰ molecules of Cr, Ru and Os were tested too, unless a doubt says otherwise, but are taken as open shells only where all four functionals prefer that by 8 kJ/mol or more, since exact exchange favours it. Other singlet molecules are restricted and untested. r²SCAN has no exact exchange, and usually puts barriers too low. Spin–orbit coupling is left out, but for the levels of free O, OH and halogen atoms, which are from separate first-order PBE0 runs in our DFT code.", "thermal_terms": "Ideal gases at 1 bar, of rigid rotors with unscaled harmonic vibrations, each in one conformer. The entropy of modes under about 100 cm⁻¹ is damped by Grimme's formula. All the methods share these terms.", "rates": "Transition-state theory from the free reactants over each saddle, with Eckart's tunnelling. That is in series with their meeting, as hard spheres 5 Å across, and with the products' parting, by detailed balance with such a meeting (or for a single product, with its falling apart at kT/h). They're forward rates, in the limit of high pressure, with any complex in a steady state. An error of 10 kJ/mol changes one eightfold at 300 °C. The shared entropies' error can be tenfold too, and isn't in the spread."}, "known_errors": ["Against measurements on small molecules, ωB97M-V missed three of our five marks. Its reaction enthalpies are off by 7 kJ/mol on average (8%) in 27 cases with no transition metal, which passed, and by 20 (24%) in 14 with one, which missed. Its 16 rates of abstraction are off threefold on average, which passed. Its 12 other rates are off twentyfold, and their changes between like cases by 106%, which missed. The worst are its only two of transition metals: Ti(NMe2)4 with NH3 is ten million times too slow, for no known reason, and Fe(CO)4 with H2, which changes spin, 20,000 times too fast. Its 20 activation energies are off by 7 kJ/mol (42%), which missed. In that order CCSD(T), which lacks that Ti case, is off by 6%, 16%, elevenfold, eightfold and 21%. Four more cases have no calculated rate. Nearly all the rates are of silanes and germanes, and none is of Mo, W, Ru, Rh or Ir, nor of an exchange between centres, a silylation, an addition to an oxo or a transfer of O.", "In 47 random cases with a rate, most of them small, a separate search from other random starts gave one over ten times higher in 1 (2%), by 300,000 times, and over ten times lower in 2.", "DFT refines only the potential's lowest saddle for a stage, unless that fails. "], "molecules": {"Rh(CH2CHCH2)3": {"spin": "singlet", "reacting_bonds": ["Rh–C 2.13 Å, order 0.49; summed over that group's 3 donor atoms, 1.77"], "charges_e": ["Rh +0.39"], "dipole_D": 0.42, "symmetry_number": 1}, "CH3SH": {"spin": "singlet", "reacting_bonds": ["H–S 1.34 Å, order 0.98"], "dipole_D": 1.59, "symmetry_number": 1}, "Rh(CH2CHCH2)2(CH3S)": {"spin": "singlet", "reacting_bonds": ["Rh–S 2.31 Å, order 0.93"], "charges_e": ["Rh +0.32"], "dipole_D": 3.94, "symmetry_number": 1}, "CH3CHCH2": {"spin": "singlet", "reacting_bonds": ["H–C 1.10 Å, order 0.96"], "dipole_D": 0.39, "symmetry_number": 1}}, "reaction_enthalpy_at_298_K_kJ_mol": {"ωB97M-V": -13.4, "PW6B95-D3(BJ)": -22.9, "PBE0-D3(BJ)": -20.0, "r²SCAN-D4": -20.6, "range": "9.5 kJ/mol, 49% of their mean size", "signs": "agree"}, "of_which_zero_point_kJ_mol": 4.3, "reaction_entropy_at_298_K_J_mol_K": 25.5, "ωB97M-V_reaction_free_energy_at_1_bar_kJ_mol": {"100 °C": -22.5, "200 °C": -24.3, "300 °C": -26.0, "400 °C": -27.5}, "paths": [{"whole_spin": "singlet", "tries": 208, "path": "The lowest found. A lower one may exist.", "stages": [{"saddle_between": "the reactants' complex and the products' complex, by descents on the potential, whose saddle is like this one", "imaginary_mode_cm-1": "1236i", "enthalpy_over_the_free_reactants_at_298_K_kJ_mol": {"ωB97M-V": 28.6, "PW6B95-D3(BJ)": 17.3, "PBE0-D3(BJ)": 0.7, "r²SCAN-D4": -3.7, "range": "32.3 kJ/mol, 257% of their mean size", "signs": "differ"}, "of_which_zero_point_kJ_mol": -1.6, "entropy_at_298_K_J_mol_K": -183.0, "parting": ["Rh–C 2.26 Å, order 0.59; summed over that group's 3 donor atoms, 0.72", "H–S 1.61 Å, order 0.50"], "forming": ["Rh–S 2.35 Å, order 0.67", "H–C 1.43 Å, order 0.44"], "charge_on_the_first_reactants_atoms_e": 0.0, "structure_Å": "Rh 0.00 0.00 0.00; C 1.00 1.53 1.17; H 1.96 1.13 1.49; H 1.04 2.56 0.81; C -0.19 1.09 1.81; H -1.07 1.75 1.82; C -0.37 -0.27 2.13; H -1.36 -0.60 2.46; H 0.47 -0.86 2.51; C 1.53 -3.04 -1.42; H 1.39 -3.82 -0.66; H 1.76 -3.40 -2.43; C 2.06 -1.81 -1.01; H 2.53 -1.18 -1.77; C 1.88 -1.22 0.27; H 2.62 -0.47 0.54; H 1.68 -1.94 1.08; C -1.68 1.12 -0.83; H -2.18 1.88 -0.22; H -2.35 0.39 -1.28; C -0.47 1.48 -1.47; H -0.01 2.44 -1.25; C 0.31 0.49 -2.13; H -0.17 -0.31 -2.69; H 1.31 0.78 -2.47; C -1.31 -3.07 0.61; H -2.04 -2.68 1.33; H -1.66 -4.03 0.22; H -0.35 -3.21 1.12; S -1.15 -1.91 -0.76; H 0.18 -2.58 -1.36"}], "lowest_complexes_found": [{"what": "the products' complex", "enthalpy_over_the_free_reactants_at_298_K_kJ_mol": {"ωB97M-V": -61.2, "PW6B95-D3(BJ)": -63.4, "PBE0-D3(BJ)": -65.4, "r²SCAN-D4": -65.0, "range": "4.2 kJ/mol, 7% of their mean size", "signs": "agree"}, "entropy_at_298_K_J_mol_K": -176.5, "parting": ["Rh–C 2.25 Å, order 0.52; summed over that group's 3 donor atoms, 0.94", "H–S 3.81 Å, order 0.00"], "forming": ["Rh–S 2.37 Å, order 0.86", "H–C 1.10 Å, order 0.96"], "charge_on_the_first_reactants_atoms_e": 0.23}]}], "rates": {"°C": [100, 200, 300, 400], "log10_rate_constant_cm3_per_molecule_and_s": {"ωB97M-V": [-19.6, -18.7, -18.1, -17.7], "PW6B95-D3(BJ)": [-18.0, -17.5, -17.1, -16.8], "PBE0-D3(BJ)": [-16.0, -15.8, -15.7, -15.6], "r²SCAN-D4": [-15.5, -15.4, -15.4, -15.3], "range": [4.1, 3.3, 2.7, 2.4]}, "ωB97M-V_log10_chance_per_collision": [-10.1, -9.3, -8.8, -8.3], "ωB97M-V_limited_at_300_°C_by": "a saddle", "ωB97M-V_tunnelling_factor_at_the_highest_saddle": [2.8, 1.9, 1.6, 1.4]}, "run_times": ["search over shapes, conformers and spins, with the learned potential OrbMol-v2 (25 atoms): 241 s on 16 vCPUs (AMD EPYC).", "ωB97X-D3(BJ) relaxations and vibrations, and single points in four functionals, in PySCF, 2 runs (22 to 25 atoms): 2,402 to 9,818 s each on 8 vCPUs (AMD EPYC).", "search over shapes, conformers and spins, with the learned potential OrbMol-v2, 3 runs (6 to 22 atoms): 18 to 199 s each on 4 vCPUs (AMD EPYC).", "ωB97X-D3(BJ) relaxations and vibrations, and single points in four functionals, in PySCF, 2 runs (6 to 9 atoms): 39 to 117 s each on 4 vCPUs (AMD EPYC).", "search for a reaction's path, with the learned potential OrbMol-v2, 2 runs (31 atoms): 1,396 to 1,677 s each on 16 vCPUs (AMD EPYC).", "ωB97X-D3(BJ) saddle search and vibrations, and single points in four functionals, in PySCF (31 atoms): 3,516 s on 16 vCPUs (AMD EPYC).", "ωB97X-D3(BJ) relaxation of a complex, its vibrations, and single points in four functionals, in PySCF (31 atoms): 2,540 s on 16 vCPUs (AMD EPYC)."]}